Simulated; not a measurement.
{"formula": "Nb2SiS10", "space_group": "P2_12_12", "property": "Bader charges", "method": {"name": "r²SCAN+rVV10, with Bader's analysis of the density", "program": "our DFT code", "known_error": "In our tests on over 100 crystals, our DFT code's and VASP's mean charges of an element differed by 0.01 e in the median, and by about 0.3 e at most, in perchlorates, where our DFT code's match a calculation with all the electrons."}, "notes": ["Sites are numbered by element in the order of the structure's list, and are given only where an element's atoms differ by 0.05 e or more.", "A Bader charge is not an oxidation state: in a salt it's usually smaller, and in an alloy it also counts how the atoms share the space.", "Our own script averages the atoms' charges, and gives any maximum of the density on a bond between two like atoms of a non-metal or metalloid to those atoms.", "The remaining notes are on the crystal's structure and ground state.", "r²SCAN+rVV10 can choose the wrong magnetic order, or give one to a crystal that really has none."], "caution": "The crystal's structure or ground state is in some doubt; see the notes after the results.", "values": {"mean_charges_e": {"Nb": 1.86, "Si": 2.71, "S": -0.64}, "charges_of_unlike_sites_e": {"S1": -1.15, "S2": -0.37, "S3": -0.43, "S4": -0.69, "S5": -1.16, "S6": -0.34, "S7": -0.39, "S8": -1.16, "S9": -0.38, "S10": -0.36}, "mean_basin_volumes_Å3": {"Nb": 11.9, "Si": 5.4, "S": 26.6}}, "structure": {"cell": {"a": 13.152, "b": 13.803, "c": 7.051}, "sites": [["Nb", "4c", 0.0779, 0.2424, 0.4249], ["Nb", "4c", 0.2016, 0.7488, 0.4278], ["Si", "4c", 0.0587, 0.6539, 0.1054], ["S", "4c", 0.0581, 0.6211, 0.4027], ["S", "4c", 0.0628, 0.818, 0.65], ["S", "4c", 0.066, 0.8805, 0.3854], ["S", "4c", 0.0726, 0.5304, 0.9256], ["S", "4c", 0.071, 0.2618, 0.0671], ["S", "4c", 0.1507, 0.3513, 0.6747], ["S", "4c", 0.1728, 0.1106, 0.5929], ["S", "4c", 0.194, 0.7308, 0.0685], ["S", "4c", 0.2018, 0.3803, 0.4057], ["S", "4c", 0.2255, 0.1368, 0.3234]], "relaxed_in": "r²SCAN+rVV10", "starting_structure": "a guess, made by putting other elements into another crystal's structure, and relaxing or resizing it with learned potentials"}, "ground_state": {"method": "r²SCAN+rVV10", "program": "our DFT code", "energy_above_hull_meV_per_atom": 27, "magnetic_order": "antiferromagnetic"}, "notes_on_the_results": {"notes": ["The basins leave out 8% of the cell, where the density is under 0.001 electrons per bohr³.", "The remaining notes are on the crystal's structure and ground state.", "Where a spin is spread over several atoms, as here, the gap in r²SCAN+rVV10 was typically about half of HSE06's in our tests."]}, "run_times": {"this_property": ["Our DFT code, r²SCAN+rVV10 single point with Bader charges (52 atoms, 32 k-points, spin-polarised): 4.3 min on 16 vCPUs (AMD EPYC)."]}}